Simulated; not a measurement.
{"material": "R-3 In₆WO₁₂(11-20) on R-3 Y₆WO₁₂(11-20)", "family": "junctions of semiconductors and insulators", "design": {"substrate": "Y6WO12", "film": "In6WO12", "fit": 1}, "method": "One abrupt interface between two stoichiometric slabs in vacuum, at 0 K, with the film strained to the substrate. Indices are on the axes of each space group's standard setting. Each crystal was relaxed beforehand in r²SCAN+rVV10 in VASP. The learned potential PET-MAD ranked its faces and endings, and with D3 chose the arrangement, and but for magnetic metals and some other magnets set the film's thinning and inner displacements and each slab's far face, which DFT holds as they are. r²SCAN+rVV10 in our DFT code (PAW, 480 eV, dipole correction) relaxed up to 6 Å on each side of the interface, and the same atoms of each slab alone, for up to three pairs of endings. The values are those of the pair with the highest work of separation less the cost of its two cuts, which is the potential's less what the bare slabs gain in DFT. Band edges are those of the unstrained bulk crystals in HSE06, plus any spin–orbit shift from r²SCAN in VASP, lined up by the atoms' potentials in each slab's middle, and followed to the interface along any field there.", "check_against_measurements": {"summary": "The valence offsets were compared with published measurements on 103 pairs, whatever face was measured, and the conduction offsets on 40, many of them derived from measured gaps. They were 0.91 and 0.93 eV off (root mean square). Half of the valence offsets were within 0.38 eV, but 19 missed by over 1 eV, and the worst by 3.9 eV. Sorted afterwards, those with a face that is said to be made neutral by a partly filled plane, or with a warning of a field, did no better than predicting no change, and those with a gap of over 6 eV were about 1.2 eV off. The work and the dipole are unchecked. About a fifth of the library was added after this comparison: most of its magnets, ordered alloys and semimetals, every crystal of over 24 atoms, and those with Pr, Nd or a noble gas.", "properties": {"valence offset": {"bar": "missed, with a mean error in a change of 0.92 eV, against a bar of 0.35 and 1.76 for predicting no change", "least_change_taken_as_resolved": "0.95 eV"}, "conduction offset": {"bar": "missed, with a mean error in a change of 0.70 eV, against a bar of 0.35 and 1.42 for predicting no change", "least_change_taken_as_resolved": "0.95 eV"}}}, "warnings": ["Nothing tests how far the two crystals would react in time, or whether this interface could be grown. Other faces, endings or oxygen contents can give very different values."], "substrate": {"formula": "Y6WO12", "space_group": "R-3", "lattice_lengths_A": [9.737, 9.737, 9.293], "face": "(11-20)", "cells_in_the_ending": 1, "outer_planes_before_relaxing": "YO, YO at 0.8 Å, O₂ at 1.1 Å, YO at 1.5 Å", "on_the_relaxed_bare_face": "each element's outermost atom lies at a depth of 0.0 Å for O, 0.0 Å for Y and 2.0 Å for W", "hse06_gap_eV": 4.42, "r2scan_rvv10_gap_without_spin_orbit_coupling_eV": 3.46, "spin_orbit_coupling_included": true, "bare_ionisation_energy_eV": 5.15, "bare_electron_affinity_eV": 0.74}, "film": {"formula": "In6WO12", "space_group": "R-3", "lattice_lengths_A": [9.497, 9.497, 8.948], "face": "(11-20)", "cells_in_the_ending": 1, "outer_planes_before_relaxing": "InO, InO at 0.7 Å, InO₃ at 1.3 Å, O at 1.6 Å", "on_the_relaxed_bare_face": "each element's outermost atom lies at a depth of 0.0 Å for O, 0.3 Å for In and 1.6 Å for W", "note": "The lattice lengths are the unstrained crystal's, and the bare levels the strained film's.", "hse06_gap_eV": 3.72, "r2scan_rvv10_gap_without_spin_orbit_coupling_eV": 2.7, "spin_orbit_coupling_included": true, "bare_ionisation_energy_eV": 7.05, "bare_electron_affinity_eV": 3.32}, "fit": "1 cell of In₆WO₁₂(11-20) on 1 of Y₆WO₁₂(11-20), with [1-10-1] along [1-10-1], in 52.2 Å² and 152 atoms; the film is strained by +3.9% and +2.5% in the plane and −2.9% along its normal", "values": {"valence_offset_eV": -0.34, "conduction_offset_eV": -1.03, "work_of_separation_J_per_m2": 2.8, "shortest_distance_across_A": 2.06, "interface_dipole_eV": 1.55, "alignment": "staggered (type II), with the lower conduction edge in In₆WO₁₂ and the higher valence edge in Y₆WO₁₂"}, "standard_errors": {}, "definitions": {"valence_offset_eV": "The film's valence edge less the substrate's.", "conduction_offset_eV": "The film's conduction edge less the substrate's.", "work_of_separation_J_per_m2": "The energy to part the interface into two relaxed slabs, with the film still strained.", "shortest_distance_across_A": "The shortest distance between an atom of the substrate and one of the film.", "interface_dipole_eV": "How far joining raises the film's levels against the substrate's, from where a common vacuum level puts them."}, "search": ["the learned potential PET-MAD, with D3's dispersion, relaxed 32 placings, and has a work of separation of 2.80 J/m² for this one", "Y₆WO₁₂ ends, before relaxing and in one cell of its face, in YO, YO at 0.8 Å, O₂ at 1.1 Å, YO at 1.5 Å", "In₆WO₁₂ ends, before relaxing and in one cell of its face, in InO, InO at 0.7 Å, InO₃ at 1.3 Å, O at 1.6 Å"], "other_endings": [], "bonding": "shortest distance across 2.06 Å (In–O, the film's atom first); contacts within 1.17 times their covalent radii and 0.7 Å of both atoms' shortest: In–O 5.7 per nm² at 2.06–2.34 Å, O–Y 11.5 per nm² at 2.26–2.61 Å", "structure": {"cell_A": [[6.418, 0.0, 0.0], [-1.934, 8.139, 0.0], [0.0, 0.0, 50.4]], "symbols": "Y O O Y O O Y O O W O O Y O O Y O O Y Y O O Y O O Y O O W O O Y O O Y O O Y Y O O Y O O Y O O W O O Y O O Y O O Y Y O O Y O O Y O O W O O Y O O Y O O Y In O O In O O In O O W O O In O O In O O In In O O In O O In O O W O O In O O In O O In In O O In O O In O O W O O In O O In O O In In O O In O O In O O W O O In O O In O O In", "substrate_atoms": 76, "positions_from_the_learned_potential_A": [[4.06, 0.94, 6.72], [1.24, 7.07, 6.72], [5.06, 2.82, 7.44], [-0.73, 7.63, 7.6], [2.21, 1.47, 7.46], [4.86, 5.54, 7.73], [2.58, 5.82, 8.01], [3.51, 8.03, 7.9], [0.83, 4.33, 8.37], [-0.94, 4.03, 8.74], [3.51, 3.97, 9.32], [1.13, 0.11, 9.63], [1.96, 2.3, 9.55], [-0.37, 2.58, 9.95], [2.26, 6.58, 9.95], [5.44, 0.36, 10.27], [-0.83, 5.13, 10.45], [3.43, 0.95, 10.78], [0.32, 7.11, 11.1], [3.25, 5.06, 11.34], [2.04, 3.12, 11.62], [4.27, 7.07, 12.05], [0.03, 3.76, 12.2], [1.28, 5.66, 12.4], [5.86, 1.5, 12.56], [3.48, 1.86, 12.82], [4.34, 3.97, 12.87], [1.86, 0.17, 13.13], [-1.93, 8.14, 13.65], [2.63, 7.97, 14.16], [0.14, 4.16, 14.42], [1.01, 6.28, 14.48], [-1.37, 6.64, 14.73], [3.21, 2.48, 14.89], [4.46, 4.38, 15.09], [0.22, 1.07, 15.24], [2.46, 5.01, 15.66], [1.28, 3.07, 15.92], [4.17, 1.0, 16.24], [1.06, 7.2, 16.49], [5.23, 3.0, 16.92], [-0.94, 7.83, 17.07], [2.24, 1.59, 17.27], [4.89, 5.57, 17.43], [2.51, 5.93, 17.68], [3.37, 8.04, 17.74], [0.89, 4.24, 18.0], [-0.97, 4.07, 18.51], [3.59, 3.9, 19.03], [1.11, 0.09, 19.29], [1.97, 2.21, 19.34], [-0.4, 2.57, 19.6], [2.24, 6.55, 19.76], [5.43, 0.31, 19.96], [-0.75, 5.14, 20.11], [3.42, 0.95, 20.53], [0.31, 7.14, 20.79], [3.2, 5.08, 21.13], [2.02, 3.12, 21.37], [4.26, 7.09, 21.75], [0.02, 3.75, 21.94], [1.28, 5.66, 22.14], [5.85, 1.5, 22.29], [3.47, 1.82, 22.58], [4.32, 3.94, 22.62], [1.9, 0.11, 22.82], [6.4, 0.01, 23.39], [2.65, 8.02, 23.94], [0.13, 4.21, 24.14], [0.93, 6.37, 24.15], [-1.41, 6.59, 24.35], [3.21, 2.45, 24.7], [4.44, 4.4, 24.83], [0.42, 1.04, 24.9], [2.42, 5.11, 25.37], [1.22, 3.11, 25.66], [1.47, 2.93, 43.43], [2.31, 4.91, 43.68], [0.53, 1.07, 43.33], [4.26, 4.46, 42.98], [3.42, 2.42, 43.1], [-1.21, 6.42, 43.0], [0.95, 6.25, 42.67], [-0.11, 3.99, 42.73], [2.78, 7.58, 42.7], [4.4, 8.0, 42.08], [0.14, 8.05, 41.44], [4.3, 3.85, 40.93], [3.47, 1.66, 41.14], [5.74, 1.34, 40.95], [1.26, 5.5, 40.77], [-0.06, 3.59, 40.51], [4.23, 6.97, 40.43], [1.87, 2.92, 40.14], [3.11, 5.06, 39.77], [0.34, 7.02, 39.49], [3.52, 0.85, 39.2], [-0.56, 5.07, 38.89], [5.46, 0.28, 38.67], [2.26, 6.43, 38.45], [-0.34, 2.45, 38.3], [1.99, 2.15, 38.19], [1.09, 0.0, 38.18], [3.63, 3.81, 38.02], [5.44, 4.02, 37.34], [0.84, 4.22, 36.67], [3.37, 8.03, 36.5], [2.47, 5.88, 36.49], [4.81, 5.58, 36.39], [2.21, 1.6, 36.23], [-0.99, 7.75, 36.01], [5.02, 2.96, 35.79], [0.94, 7.15, 35.45], [4.08, 0.99, 35.22], [1.36, 2.97, 34.85], [2.56, 4.95, 34.62], [0.41, 1.0, 34.28], [4.49, 4.35, 34.06], [3.23, 2.36, 33.84], [-1.3, 6.51, 33.69], [1.03, 6.22, 33.58], [0.13, 4.07, 33.57], [2.66, 7.88, 33.4], [4.48, 8.09, 32.73], [1.81, 0.15, 32.06], [4.34, 3.96, 31.89], [3.44, 1.81, 31.88], [5.78, 1.52, 31.78], [1.24, 5.67, 31.62], [-0.02, 3.68, 31.4], [4.04, 7.03, 31.2], [1.93, 3.12, 30.86], [3.12, 5.08, 30.62], [0.41, 7.07, 30.26], [3.52, 0.89, 30.0], [-0.61, 5.15, 29.67], [5.46, 0.31, 29.49], [2.3, 6.47, 29.22], [-0.3, 2.51, 29.12], [1.95, 2.14, 29.04], [1.07, 0.01, 28.99], [3.68, 3.77, 28.77], [5.44, 4.1, 28.15], [0.83, 4.39, 27.53], [3.38, 8.1, 27.24], [2.39, 6.03, 27.22], [4.77, 5.59, 27.09], [2.16, 1.64, 27.09], [-0.99, 7.85, 26.81], [5.25, 2.97, 26.54], [0.92, 7.33, 26.22], [4.02, 1.1, 26.07]], "relaxed_positions_A": [[4.06, 0.94, 6.72], [1.24, 7.07, 6.72], [5.06, 2.82, 7.44], [-0.73, 7.63, 7.6], [2.21, 1.47, 7.46], [4.86, 5.54, 7.73], [2.58, 5.82, 8.01], [3.51, 8.03, 7.9], [0.83, 4.33, 8.37], [-0.94, 4.03, 8.74], [3.51, 3.97, 9.32], [1.13, 0.11, 9.63], [1.96, 2.3, 9.55], [-0.37, 2.58, 9.95], [2.26, 6.58, 9.95], [5.44, 0.36, 10.27], [-0.83, 5.13, 10.45], [3.43, 0.95, 10.78], [0.32, 7.11, 11.1], [3.25, 5.06, 11.34], [2.04, 3.12, 11.62], [4.27, 7.07, 12.05], [0.03, 3.76, 12.2], [1.28, 5.66, 12.4], [5.86, 1.5, 12.56], [3.48, 1.86, 12.82], [4.34, 3.97, 12.87], [1.86, 0.17, 13.13], [-1.93, 8.14, 13.65], [2.63, 7.97, 14.16], [0.14, 4.16, 14.42], [1.01, 6.28, 14.48], [-1.37, 6.64, 14.73], [3.21, 2.48, 14.89], [4.46, 4.38, 15.09], [0.22, 1.07, 15.24], [2.46, 5.01, 15.66], [1.28, 3.07, 15.92], [4.17, 1.0, 16.24], [1.06, 7.2, 16.49], [5.23, 3.0, 16.92], [-0.94, 7.83, 17.07], [2.24, 1.59, 17.27], [4.89, 5.57, 17.43], [2.51, 5.93, 17.68], [3.37, 8.04, 17.74], [0.89, 4.24, 18.0], [-0.97, 4.07, 18.51], [3.59, 3.9, 19.03], [1.11, 0.09, 19.29], [1.97, 2.21, 19.34], [-0.4, 2.57, 19.6], [2.24, 6.55, 19.76], [5.43, 0.31, 19.96], [-0.75, 5.14, 20.11], [3.43, 0.95, 20.54], [0.32, 7.14, 20.77], [3.2, 5.07, 21.11], [2.02, 3.12, 21.38], [4.24, 7.08, 21.77], [0.02, 3.76, 21.93], [1.28, 5.66, 22.14], [5.85, 1.51, 22.3], [3.47, 1.83, 22.57], [4.32, 3.94, 22.62], [1.89, 0.11, 22.83], [6.4, 0.01, 23.39], [2.64, 8.03, 23.97], [0.13, 4.21, 24.14], [0.93, 6.37, 24.15], [-1.41, 6.59, 24.37], [3.2, 2.45, 24.7], [4.44, 4.4, 24.81], [0.42, 1.04, 24.92], [2.42, 5.11, 25.38], [1.22, 3.11, 25.66], [1.47, 2.92, 43.41], [2.31, 4.9, 43.67], [0.53, 1.06, 43.31], [4.26, 4.45, 42.96], [3.42, 2.41, 43.09], [-1.2, 6.42, 42.98], [0.95, 6.24, 42.66], [-0.11, 3.98, 42.72], [2.78, 7.58, 42.69], [4.4, 7.99, 42.07], [0.14, 8.04, 41.42], [4.3, 3.84, 40.92], [3.47, 1.65, 41.13], [5.74, 1.33, 40.93], [1.26, 5.49, 40.76], [-0.06, 3.58, 40.49], [4.23, 6.96, 40.41], [1.87, 2.91, 40.13], [3.12, 5.05, 39.76], [0.35, 7.01, 39.48], [3.52, 0.84, 39.18], [-0.55, 5.06, 38.87], [5.46, 0.27, 38.66], [2.26, 6.42, 38.43], [-0.34, 2.44, 38.28], [1.99, 2.14, 38.18], [1.1, -0.01, 38.17], [3.63, 3.8, 38.0], [5.44, 4.01, 37.33], [0.84, 4.21, 36.65], [3.38, 8.02, 36.49], [2.48, 5.87, 36.47], [4.81, 5.58, 36.37], [2.21, 1.59, 36.22], [-0.99, 7.74, 35.99], [5.03, 2.95, 35.78], [0.94, 7.14, 35.44], [4.08, 0.98, 35.21], [1.36, 2.96, 34.84], [2.56, 4.94, 34.61], [0.41, 0.99, 34.26], [4.49, 4.34, 34.05], [3.23, 2.35, 33.82], [-1.3, 6.51, 33.67], [1.03, 6.21, 33.57], [0.13, 4.06, 33.56], [2.66, 7.87, 33.39], [4.48, 8.08, 32.72], [1.81, 0.14, 32.04], [4.34, 3.95, 31.88], [3.44, 1.8, 31.86], [5.78, 1.51, 31.76], [1.24, 5.66, 31.61], [-0.02, 3.67, 31.38], [4.04, 7.03, 31.19], [1.93, 3.1, 30.87], [3.12, 5.07, 30.6], [0.41, 7.05, 30.24], [3.52, 0.88, 30.0], [-0.61, 5.14, 29.69], [5.46, 0.33, 29.47], [2.29, 6.46, 29.22], [-0.3, 2.51, 29.13], [1.95, 2.15, 29.03], [1.07, 0.0, 28.98], [3.67, 3.77, 28.78], [5.44, 4.1, 28.13], [0.83, 4.39, 27.54], [3.38, 8.1, 27.24], [2.39, 6.04, 27.22], [4.78, 5.59, 27.11], [2.17, 1.64, 27.08], [-0.99, 7.87, 26.79], [5.24, 2.98, 26.55], [0.91, 7.32, 26.22], [4.02, 1.09, 26.05]], "largest_force_eV_per_A": 0.069}, "run_times": ["structure search with the learned potential PET-MAD and D3 (152 atoms): 377 s on 16 vCPUs (AMD EPYC).", "r²SCAN+rVV10 potentials and edges of a bulk crystal in our DFT code, 2 runs (19 atoms): 6 to 9 s each on 16 vCPUs (Intel Xeon).", "HSE06 band edges of a bulk crystal in our DFT code, 2 runs (19 atoms): 8 to 12 s each on 60 vCPUs (AMD EPYC).", "r²SCAN+rVV10 relaxation of a slab in our DFT code, 3 runs (76 to 152 atoms): 101 to 812 s each on 16 vCPUs (Intel Xeon).", "r²SCAN+rVV10 single point of a slab in our DFT code, 3 runs (76 to 152 atoms): 93 to 299 s each on 16 vCPUs (Intel Xeon)."]}